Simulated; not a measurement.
{"series": "Pairs of Sr on a site of Hf with a defect on a site of Hf in polar Hf0.5Zr0.5O2 with its cations ordered, at the charge -2", "what_changes": "the partner", "about": "These values are gathered from the members' own records, and the series may have further members that aren't given here. A pair of members is compared in the methods that have both. The methods disagree on it if two put it in opposite orders, each by more than any stated margin, and it's otherwise too close to tell if one is within that margin. Signs are counted likewise. A percentage is null where the mean size is within the margin. Agreement between methods doesn't show that they're right.", "quantities": [{"quantity": "the relaxation volume with the Fermi level tied to the valence band's edge, in Å³", "methods_and_checks": ["Plane-wave PAW DFT, from supercells' stresses, with each method on its own lattice. Against measurements, and as a share of their mean size, HSE06 missed the volumes of 12 dopants in Si, Ge, GaAs and diamond by 20% on average, the pressure shifts of 16 levels in Si, Ge, GaAs and InP by 19%, and the traceless dipoles of 6 defects in Si and diamond by 26%, with every clear sign right. Most of those levels' shifts are largely the band's own. No other host was checked, and so no oxide or nitride."], "members": [{"member": "Si on a site of Hf", "HSE06": 10.8, "DD-r²SCAN": 10.6, "r²SCAN": 11.0}, {"member": "Sr on a site of Hf", "HSE06": 27.5, "DD-r²SCAN": 27.1, "r²SCAN": 27.7}, {"member": "Ta on a site of Hf", "HSE06": 13.3, "DD-r²SCAN": 13.6, "r²SCAN": 13.6}, {"member": "Ti on a site of Hf", "HSE06": 12.1, "DD-r²SCAN": 11.8, "r²SCAN": 12.0}, {"member": "W on a site of Hf", "HSE06": 12.4, "DD-r²SCAN": 12.8, "r²SCAN": 13.0}], "agreement": {"margin": 0.7, "all methods": {"on_each_member's_sign": {"agree": 5, "disagree": 0}, "on_each_pair's_order": {"agree": 8, "disagree": 0, "too_close_to_tell": 2}}, "DD-r²SCAN against HSE06": {"on_each_member's_sign": {"agree": 5, "disagree": 0}, "on_each_pair's_order": {"agree": 9, "disagree": 0, "too_close_to_tell": 1}, "mean_difference": -0.04, "mean_absolute_difference_as_percent_of_the_mean_size": 2.1, "mean_absolute_difference_in_changes_between_members_as_percent_of_their_mean_size": 6.4}, "r²SCAN against HSE06": {"on_each_member's_sign": {"agree": 5, "disagree": 0}, "on_each_pair's_order": {"agree": 8, "disagree": 0, "too_close_to_tell": 2}, "mean_difference": 0.24, "mean_absolute_difference_as_percent_of_the_mean_size": 1.8, "mean_absolute_difference_in_changes_between_members_as_percent_of_their_mean_size": 4.3}}}]}